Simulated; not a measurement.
{"material": "I4/mmm Ca₄P₂O(001) on R3m Ga₃PO₇(11-20)", "family": "junctions of semiconductors and insulators", "design": {"substrate": "Ga3PO7", "film": "Ca4P2O", "fit": 1}, "method": "One abrupt interface between two stoichiometric slabs in vacuum, at 0 K, with the film strained to the substrate. Indices are on the axes of each space group's standard setting. Each crystal was relaxed beforehand in r²SCAN+rVV10 in VASP. The learned potential PET-MAD ranked its faces and endings, and with D3 chose the arrangement, and but for magnetic metals and some other magnets set the film's thinning and inner displacements and each slab's far face, which DFT holds as they are. r²SCAN+rVV10 in our DFT code (PAW, 480 eV, dipole correction) relaxed up to 6 Å on each side of the interface, and the same atoms of each slab alone, for up to three pairs of endings. The values are those of the pair with the highest work of separation less the cost of its two cuts, which is the potential's less what the bare slabs gain in DFT. That pair's bare substrate is then looked up in a table, made once beforehand, of the slabs that this library's calculations relaxed for the same cut of that face. The lowest in the same cell and on the same k-mesh is taken, unless one on another mesh, or in a smaller cell that tiles this one, is clearly lower. Any with more paired anions is passed over. The table's slab is run as it stands, in this cell and on this k-mesh, and here it's 0.24 J/m² lower than the search's own. So the work of separation, the substrate's bare levels and the dipole are that slab's. The bare film is the search's own, and may not be its lowest. The field that carries the joined cell's band edges to the interface is still fitted with the search's own slab. Band edges are those of the unstrained bulk crystals in HSE06, plus any spin–orbit shift, lined up by the atoms' potentials in each slab's middle, and followed to the interface along any field there. The spin–orbit shifts of Ga₃PO₇ are from r²SCAN in VASP.", "check_against_measurements": {"summary": "The valence offsets were compared with published measurements on 103 pairs, whatever face was measured, and the conduction offsets on 40, many of them derived from measured gaps. They were 0.91 and 0.93 eV off (root mean square). Half of the valence offsets were within 0.38 eV, but 19 missed by over 1 eV, and the worst by 3.9 eV. Sorted afterwards, those with a face that is said to be made neutral by a partly filled plane, or with a warning of a field, did no better than predicting no change, and those with a gap of over 6 eV were about 1.2 eV off. The work and the dipole are unchecked. About a fifth of the library was added after this comparison: most of its magnets, ordered alloys and semimetals, every crystal of over 24 atoms, and those with Pr, Nd or a noble gas.", "properties": {"valence offset": {"bar": "missed, with a mean error in a change of 0.92 eV, against a bar of 0.35 and 1.76 for predicting no change", "least_change_taken_as_resolved": "0.95 eV"}, "conduction offset": {"bar": "missed, with a mean error in a change of 0.70 eV, against a bar of 0.35 and 1.42 for predicting no change", "least_change_taken_as_resolved": "0.95 eV"}}}, "known_limit": "Our DFT code often warns that a k-mesh, which is shifted off Γ, lacks the crystal's symmetry. For 107 bulk crystals with that warning, the HSE06 gaps were within 0.1 eV of VASP's. Its effect on the slabs is untested.", "warnings": ["Nothing tests how far the two crystals would react in time, or whether this interface could be grown. Other faces, endings or oxygen contents can give very different values."], "caution": "Some of these results are doubtful; see the notes after them.", "substrate": {"formula": "Ga3PO7", "space_group": "R3m", "lattice_lengths_A": [7.89, 7.89, 6.735], "face": "(11-20)", "cells_in_the_ending": 1, "outer_planes_before_relaxing": "GaO₂, GaPO₃ at 1.5 Å, GaO₂ at 3.0 Å", "on_the_relaxed_bare_face": "each element's outermost atom lies at a depth of 0.0 Å for O, 0.4 Å for Ga and 1.7 Å for P", "hse06_gap_eV": 5.47, "r2scan_rvv10_gap_without_spin_orbit_coupling_eV": 4.2, "spin_orbit_coupling_included": true, "bare_ionisation_energy_eV": 8.56, "bare_electron_affinity_eV": 3.09}, "film": {"formula": "Ca4P2O", "space_group": "I4/mmm", "lattice_lengths_A": [4.483, 4.483, 15.008], "face": "(001)", "cells_in_the_ending": 1, "outer_planes_before_relaxing": "Ca, P at 0.6 Å, Ca₂O at 2.6 Å", "on_the_relaxed_bare_face": "each element's outermost atom lies at a depth of 0.0 Å for Ca, 0.4 Å for P and 2.4 Å for O", "note": "The lattice lengths are the unstrained crystal's, and the bare levels the strained film's.", "hse06_gap_eV": 2.04, "r2scan_rvv10_gap_without_spin_orbit_coupling_eV": 1.58, "spin_orbit_coupling_included": false, "bare_ionisation_energy_eV": 4.04, "bare_electron_affinity_eV": 2.0}, "fit": "3 cells of Ca₄P₂O(001) on 2 of Ga₃PO₇(11-20), with [1-10] along [1-102], in 61.4 Å² and 173 atoms; the film is strained by +1.6% and +0.1% in the plane and −0.2% along its normal", "values": {"valence_offset_eV": 4.1, "conduction_offset_eV": 0.67, "work_of_separation_J_per_m2": 2.43, "shortest_distance_across_A": 2.2, "interface_dipole_eV": -0.41, "alignment": "staggered (type II), with the lower conduction edge in Ga₃PO₇ and the higher valence edge in Ca₄P₂O"}, "standard_errors": {}, "definitions": {"valence_offset_eV": "The film's valence edge less the substrate's.", "conduction_offset_eV": "The film's conduction edge less the substrate's.", "work_of_separation_J_per_m2": "The energy to part the interface into two relaxed slabs, with the film still strained.", "shortest_distance_across_A": "The shortest distance between an atom of the substrate and one of the film.", "interface_dipole_eV": "How far joining raises the film's levels against the substrate's, from where a common vacuum level puts them."}, "search": ["the learned potential PET-MAD, with D3's dispersion, relaxed 32 placings of 2 pairs of endings, and has a work of separation of 2.81 J/m² for this one, against its own bare slabs", "Ga₃PO₇ ends, before relaxing and in one cell of its face, in GaO₂, GaPO₃ at 1.5 Å, GaO₂ at 3.0 Å", "Ca₄P₂O ends, before relaxing and in one cell of its face, in Ca, P at 0.6 Å, Ca₂O at 2.6 Å"], "other_endings": ["with Ga₃PO₇ ending in Ga, O₂ at 1.0 Å, GaPO₃ at 2.4 Å, the search's own cells rank 0.34 J/m² behind in the same DFT, and that pair was taken no further"], "bonding": "shortest distance across 2.20 Å (Ca–O, the film's atom first); contacts within 1.17 times their covalent radii and 0.7 Å of both atoms' shortest: Ca–O 9.8 per nm² at 2.20–2.42 Å, P–Ga 3.3 per nm² at 2.22–2.26 Å", "structure": {"cell_A": [[-2.101, 6.041, 0.0], [-8.056, -6.041, 0.0], [0.0, 0.0, 53.76]], "symbols": "Ga O O Ga P O O O O O Ga Ga O O Ga P O O O O O Ga Ga O O Ga P O O O O O Ga Ga O O Ga P O O O O O Ga Ga O O Ga P O O O O O Ga Ga O O Ga P O O O O O Ga Ga O O Ga P O O O O O Ga Ga O O Ga P O O O O O Ga Ga O O Ga P O O O O O Ga Ga O O Ga P O O O O O Ga Ca P Ca Ca O P Ca Ca P Ca Ca O P Ca Ca P Ca Ca O P Ca Ca P Ca Ca O P Ca Ca P Ca Ca O P Ca Ca P Ca Ca O P Ca Ca P Ca Ca O P Ca Ca P Ca Ca O P Ca Ca P Ca Ca O P Ca", "substrate_atoms": 110, "positions_from_the_learned_potential_A": [[-1.0, 0.81, 7.03], [-4.81, -0.45, 6.56], [-2.55, 2.17, 6.88], [-3.58, -0.84, 7.89], [-3.65, 2.62, 7.89], [-4.73, 1.51, 8.18], [-2.02, 0.14, 8.4], [-4.5, 3.77, 7.33], [-3.07, 2.86, 9.28], [-4.51, -0.97, 9.57], [-0.76, 0.37, 9.79], [-1.86, 3.46, 10.56], [-5.7, 2.02, 10.65], [-1.9, -0.54, 10.92], [-4.53, 2.24, 12.12], [-2.81, -0.54, 12.12], [-3.5, -1.95, 12.12], [-2.91, 3.16, 12.12], [-3.94, 0.46, 12.12], [-1.97, -0.5, 13.39], [-5.66, 2.01, 13.62], [-1.84, 3.42, 13.66], [-0.79, 0.4, 14.53], [-4.61, -1.01, 14.57], [-3.02, 2.52, 14.81], [-3.48, -0.78, 16.07], [-3.86, 2.48, 16.07], [-4.55, 1.07, 16.07], [-1.86, 0.14, 16.07], [-4.99, 3.49, 16.07], [-3.02, 2.52, 17.33], [-4.61, -1.01, 17.57], [-0.79, 0.4, 17.61], [-1.84, 3.42, 18.48], [-5.66, 2.01, 18.52], [-1.97, -0.5, 18.75], [-4.53, 2.24, 20.02], [-2.81, -0.54, 20.02], [-3.5, -1.95, 20.02], [-2.91, 3.16, 20.02], [-3.94, 0.46, 20.02], [-2.04, -0.54, 21.33], [-5.64, 2.0, 21.54], [-1.81, 3.48, 21.51], [-0.89, 0.44, 22.38], [-4.66, -1.08, 22.52], [-2.94, 2.48, 22.62], [-3.44, -0.76, 23.9], [-3.7, 2.41, 23.93], [-4.51, 1.07, 23.94], [-1.8, 0.1, 24.01], [-4.84, 3.46, 24.02], [-2.83, 2.43, 25.16], [-4.33, -1.09, 25.49], [-0.65, 0.45, 25.51], [-6.08, 0.81, 7.03], [-9.89, -0.45, 6.56], [-5.53, -3.87, 6.88], [-8.66, -0.84, 7.89], [-6.62, -3.42, 7.89], [-7.71, -4.53, 8.18], [-7.09, 0.14, 8.4], [-7.48, -2.27, 7.33], [-6.05, -3.18, 9.28], [-9.59, -0.97, 9.57], [-5.84, 0.37, 9.79], [-4.84, -2.58, 10.56], [-8.68, -4.02, 10.65], [-6.98, -0.54, 10.92], [-7.51, -3.8, 12.12], [-7.88, -0.54, 12.12], [-8.58, -1.95, 12.12], [-5.89, -2.88, 12.12], [-9.01, 0.46, 12.12], [-7.05, -0.5, 13.39], [-8.64, -4.03, 13.62], [-4.82, -2.62, 13.66], [-5.87, 0.4, 14.53], [-9.69, -1.01, 14.57], [-6.0, -3.52, 14.81], [-8.56, -0.78, 16.07], [-6.83, -3.56, 16.07], [-7.53, -4.97, 16.07], [-6.94, 0.14, 16.07], [-7.96, -2.56, 16.07], [-6.0, -3.52, 17.33], [-9.69, -1.01, 17.57], [-5.87, 0.4, 17.61], [-4.82, -2.62, 18.48], [-8.64, -4.03, 18.52], [-7.05, -0.5, 18.75], [-7.51, -3.8, 20.02], [-7.88, -0.54, 20.02], [-8.58, -1.95, 20.02], [-5.89, -2.88, 20.02], [-9.01, 0.46, 20.02], [-7.07, -0.48, 21.32], [-8.65, -4.04, 21.48], [-4.8, -2.65, 21.51], [-5.86, 0.39, 22.49], [-9.76, -0.89, 22.4], [-5.86, -3.64, 22.78], [-8.63, -0.73, 23.86], [-6.93, -3.41, 23.83], [-7.56, -4.8, 24.08], [-6.91, -0.0, 24.15], [-8.04, -2.46, 23.46], [-6.3, -2.93, 25.16], [-9.57, -0.93, 25.4], [-6.19, -1.02, 25.63], [-1.77, 4.08, 47.2], [-0.72, 1.05, 46.76], [-1.71, -0.96, 44.71], [-8.84, 0.04, 44.7], [-1.77, 4.07, 44.75], [-0.72, 1.05, 42.66], [-1.77, 4.07, 42.1], [-0.72, 1.05, 39.8], [-1.77, 4.07, 39.24], [-8.83, 0.04, 37.21], [-1.71, -0.96, 37.21], [-0.72, 1.05, 37.21], [-1.77, 4.07, 35.18], [-0.72, 1.05, 34.61], [-1.77, 4.07, 32.31], [-0.72, 1.05, 31.75], [-1.7, -1.02, 29.8], [-8.86, 0.1, 29.55], [-1.73, 4.07, 29.85], [-0.94, 1.01, 27.69], [-2.08, 3.62, 26.88], [-5.74, -3.98, 47.2], [-6.79, -0.97, 46.76], [-7.79, -2.98, 44.71], [-4.75, -1.97, 44.7], [-5.74, -3.98, 44.75], [-6.79, -0.96, 42.66], [-5.74, -3.98, 42.1], [-6.79, -0.96, 39.8], [-5.74, -3.98, 39.24], [-4.75, -1.97, 37.21], [-7.78, -2.98, 37.21], [-6.79, -0.96, 37.21], [-5.74, -3.98, 35.18], [-6.79, -0.96, 34.61], [-5.74, -3.98, 32.31], [-6.79, -0.96, 31.75], [-7.74, -2.93, 29.66], [-4.75, -2.02, 29.7], [-5.78, -3.98, 30.03], [-6.73, -0.75, 27.77], [-6.21, 2.52, 25.66], [-3.76, 0.05, 47.2], [-4.81, 3.06, 46.76], [-5.8, 1.05, 44.71], [-2.76, 2.06, 44.7], [-3.76, 0.04, 44.75], [-4.81, 3.06, 42.66], [-3.76, 0.05, 42.1], [-4.81, 3.07, 39.8], [-3.75, 0.04, 39.24], [-2.76, 2.06, 37.21], [-5.8, 1.05, 37.21], [-4.81, 3.07, 37.21], [-3.76, 0.04, 35.18], [-4.81, 3.07, 34.61], [-3.76, 0.04, 32.31], [-4.8, 3.06, 31.75], [-5.83, 1.09, 29.78], [-2.77, 2.07, 29.86], [-3.75, 0.03, 29.81], [-4.72, 3.04, 27.92], [-3.72, 0.09, 27.33]], "relaxed_positions_A": [[-1.0, 0.81, 7.03], [-4.81, -0.45, 6.56], [-2.55, 2.17, 6.88], [-3.58, -0.84, 7.89], [-3.65, 2.62, 7.89], [-4.73, 1.51, 8.18], [-2.02, 0.14, 8.4], [-4.5, 3.77, 7.33], [-3.07, 2.86, 9.28], [-4.51, -0.97, 9.57], [-0.76, 0.37, 9.79], [-1.86, 3.46, 10.56], [-5.7, 2.02, 10.65], [-1.9, -0.54, 10.92], [-4.53, 2.24, 12.12], [-2.81, -0.54, 12.12], [-3.5, -1.95, 12.12], [-2.91, 3.16, 12.12], [-3.94, 0.46, 12.12], [-1.97, -0.5, 13.39], [-5.66, 2.01, 13.62], [-1.84, 3.42, 13.66], [-0.79, 0.4, 14.53], [-4.61, -1.01, 14.57], [-3.02, 2.52, 14.81], [-3.48, -0.78, 16.07], [-3.86, 2.48, 16.07], [-4.55, 1.07, 16.07], [-1.86, 0.14, 16.07], [-4.99, 3.49, 16.07], [-3.02, 2.52, 17.33], [-4.61, -1.01, 17.57], [-0.79, 0.4, 17.61], [-1.84, 3.42, 18.48], [-5.66, 2.01, 18.52], [-1.97, -0.5, 18.75], [-4.53, 2.24, 20.02], [-2.81, -0.54, 20.02], [-3.5, -1.95, 20.02], [-2.91, 3.16, 20.02], [-3.94, 0.46, 20.02], [-2.03, -0.53, 21.32], [-5.66, 1.98, 21.52], [-1.81, 3.47, 21.53], [-0.9, 0.44, 22.41], [-4.66, -1.08, 22.51], [-2.98, 2.49, 22.6], [-3.45, -0.78, 23.92], [-3.73, 2.42, 23.92], [-4.51, 1.05, 23.91], [-1.81, 0.08, 24.01], [-4.9, 3.43, 23.99], [-2.84, 2.47, 25.13], [-4.35, -1.1, 25.5], [-0.65, 0.44, 25.52], [-6.08, 0.81, 7.03], [-9.89, -0.45, 6.56], [-5.53, -3.87, 6.88], [-8.66, -0.84, 7.89], [-6.62, -3.42, 7.89], [-7.71, -4.53, 8.18], [-7.09, 0.14, 8.4], [-7.48, -2.27, 7.33], [-6.05, -3.18, 9.28], [-9.59, -0.97, 9.57], [-5.84, 0.37, 9.79], [-4.84, -2.58, 10.56], [-8.68, -4.02, 10.65], [-6.98, -0.54, 10.92], [-7.51, -3.8, 12.12], [-7.88, -0.54, 12.12], [-8.58, -1.95, 12.12], [-5.89, -2.88, 12.12], [-9.01, 0.46, 12.12], [-7.05, -0.5, 13.39], [-8.64, -4.03, 13.62], [-4.82, -2.62, 13.66], [-5.87, 0.4, 14.53], [-9.69, -1.01, 14.57], [-6.0, -3.52, 14.81], [-8.56, -0.78, 16.07], [-6.83, -3.56, 16.07], [-7.53, -4.97, 16.07], [-6.94, 0.14, 16.07], [-7.96, -2.56, 16.07], [-6.0, -3.52, 17.33], [-9.69, -1.01, 17.57], [-5.87, 0.4, 17.61], [-4.82, -2.62, 18.48], [-8.64, -4.03, 18.52], [-7.05, -0.5, 18.75], [-7.51, -3.8, 20.02], [-7.88, -0.54, 20.02], [-8.58, -1.95, 20.02], [-5.89, -2.88, 20.02], [-9.01, 0.46, 20.02], [-7.05, -0.47, 21.29], [-8.68, -4.06, 21.45], [-4.8, -2.66, 21.53], [-5.86, 0.39, 22.51], [-9.76, -0.89, 22.37], [-5.91, -3.66, 22.72], [-8.64, -0.73, 23.85], [-6.96, -3.41, 23.79], [-7.6, -4.81, 24.03], [-6.92, -0.01, 24.12], [-8.06, -2.46, 23.4], [-6.31, -2.93, 25.1], [-9.58, -0.94, 25.39], [-6.22, -1.01, 25.64], [-1.79, 4.07, 47.21], [-0.73, 1.04, 46.77], [-1.73, -0.97, 44.72], [-8.85, 0.04, 44.71], [-1.78, 4.06, 44.76], [-0.73, 1.04, 42.67], [-1.78, 4.07, 42.11], [-0.73, 1.05, 39.81], [-1.78, 4.07, 39.25], [-8.85, 0.04, 37.22], [-1.72, -0.97, 37.22], [-0.73, 1.05, 37.22], [-1.78, 4.06, 35.18], [-0.73, 1.05, 34.62], [-1.78, 4.07, 32.32], [-0.73, 1.05, 31.76], [-1.71, -1.02, 29.83], [-8.86, 0.09, 29.6], [-1.74, 4.07, 29.83], [-0.94, 1.01, 27.69], [-2.09, 3.62, 26.91], [-5.75, -3.98, 47.21], [-6.81, -0.97, 46.77], [-7.8, -2.98, 44.72], [-4.76, -1.98, 44.71], [-5.75, -3.99, 44.76], [-6.8, -0.97, 42.67], [-5.75, -3.99, 42.11], [-6.8, -0.97, 39.81], [-5.75, -3.99, 39.25], [-4.76, -1.98, 37.22], [-7.8, -2.98, 37.22], [-6.8, -0.97, 37.22], [-5.75, -3.99, 35.18], [-6.8, -0.97, 34.62], [-5.75, -3.99, 32.32], [-6.8, -0.97, 31.76], [-7.75, -2.95, 29.7], [-4.76, -2.02, 29.75], [-5.79, -3.99, 30.04], [-6.75, -0.78, 27.78], [-6.24, 2.54, 25.72], [-3.77, 0.04, 47.21], [-4.82, 3.06, 46.77], [-5.81, 1.05, 44.72], [-2.78, 2.05, 44.71], [-3.77, 0.04, 44.76], [-4.82, 3.06, 42.67], [-3.77, 0.04, 42.11], [-4.82, 3.06, 39.81], [-3.77, 0.04, 39.25], [-2.78, 2.05, 37.22], [-5.81, 1.05, 37.22], [-4.82, 3.06, 37.22], [-3.77, 0.04, 35.18], [-4.82, 3.06, 34.62], [-3.77, 0.04, 32.32], [-4.82, 3.06, 31.76], [-5.84, 1.09, 29.79], [-2.79, 2.07, 29.88], [-3.76, 0.03, 29.79], [-4.73, 3.06, 27.92], [-3.73, 0.05, 27.38]], "largest_force_eV_per_A": 0.053}, "notes_on_the_results": {"warnings": ["The joined cell has rearranged, moving an atom of Ga in Ga₃PO₇ by 1.5 Å and an atom of Ca in Ca₄P₂O by 2.2 Å, and another search could end elsewhere.", "The crystals have begun to react or mix, and the values include that. These atoms have lost at least half of their shortest bonds to their own crystal, and are bonded to the other: 1 Ca of Ca₄P₂O (from O to O).", "Alone, the slab of Ga₃PO₇ has rearranged, moving an atom of Ga by 1.8 Å. Its bare levels are that slab's, and the work is measured against it.", "The method joins the film to the table's slab again only where under 0.5 J/m² of work is left, so this joined cell is the search's own, and may not be the lowest. A lower one would have a higher work, and could have another line-up and dipole.", "The comparison with measurements had each search's own bare slabs and joined cell, so it doesn't test a work that is found this way."]}, "run_times": ["structure search with the learned potential PET-MAD and D3 (173 atoms): 870 s on 16 vCPUs (AMD EPYC).", "r²SCAN+rVV10 potentials and edges of a bulk crystal in our DFT code, 2 runs (7 to 11 atoms): 5 to 20 s each on 16 vCPUs (AMD EPYC).", "HSE06 band edges of a bulk crystal in our DFT code, 2 runs (7 to 11 atoms): 6 to 11 s each on 16 vCPUs (AMD EPYC).", "r²SCAN+rVV10 relaxation of a slab in our DFT code, 5 runs (63 to 173 atoms): 89 to 1,139 s each on 16 vCPUs (Intel Xeon).", "r²SCAN+rVV10 single point of a slab in our DFT code, 5 runs (63 to 173 atoms): 29 to 410 s each on 16 vCPUs (Intel Xeon).", "r²SCAN+rVV10 single point of the table's slab in our DFT code (110 atoms): 443 s on 16 vCPUs (Intel Xeon).", "HSE06 band edges of Ga₃PO₇, at listed points and over the zone, in our DFT code (11 atoms): 16 s on 16 vCPUs (AMD EPYC).", "HSE06 band edges of Ca₄P₂O, at listed points and over the zone, in our DFT code (7 atoms): 11 s on 16 vCPUs (AMD EPYC)."]}